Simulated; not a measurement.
{"series": "Adsorption of the compounds M(NMe2)4 on Si₀.₅Ge₀.₅(100)-(2×1), with one Cl on each dimer atom", "what_changes": "the central atom M", "about": "These values are gathered from the members' own records, and the series may have further members that aren't given here. A pair of members is compared in the methods that have both. The methods disagree on it if two put it in opposite orders, each by more than any stated margin, and it's otherwise too close to tell if one is within that margin. Signs are counted likewise. A percentage is null where the mean size is within the margin. Agreement between methods doesn't show that they're right.", "quantities": [{"quantity": "adsorption energy, in eV", "methods_and_checks": ["Plane-wave PAW DFT, with one adsorbate in a periodic slab's cell. A learned potential proposed the poses, r²SCAN+rVV10 relaxed the best, and the other functionals took its lowest structure, which they relaxed again on metals and left as it was elsewhere, so another form may be lower in them. Each value is for the lowest structure found in which the adsorbate stays whole, counted from the clean slab and the free adsorbate, and is negative for binding. A member that reacted in every start, or in effect in its lowest structure, is missing. Reactions weren't searched for and no barrier was calculated, so a member with no remark on a lower product may be only metastable too. Members can also differ in their cell, as each one's coverage shows, and unlike surfaces in their slab's thickness and in how fully they're ended."], "members": [{"member": "Ti(NMe2)4", "note": "0.8 per nm²; no bond to the surface; the search also met a lower product of a reaction, at -1.63 eV in r²SCAN+rVV10; its class is unchecked against measurements; its own record has a doubt", "r²SCAN+rVV10": -0.61, "rev-vdW-DF2": -0.55, "RPBE-D3": -0.56, "HSE06-D3": -0.64}, {"member": "Zr(NMe2)4", "note": "0.8 per nm²; N bonded to the surface's Si at 1.87 Å; the search also met a lower product of a reaction, at -1.73 eV in r²SCAN+rVV10; its class is unchecked against measurements", "r²SCAN+rVV10": -0.85, "rev-vdW-DF2": -0.63, "RPBE-D3": -0.35, "HSE06-D3": -0.84, "ωB97M-V": -1.08}, {"member": "Sn(NMe2)4", "note": "0.8 per nm²; no bond to the surface; its class is unchecked against measurements; its own record has a doubt", "r²SCAN+rVV10": -0.6, "rev-vdW-DF2": -0.55, "RPBE-D3": -0.56, "HSE06-D3": -0.63}, {"member": "Hf(NMe2)4", "note": "0.8 per nm²; Hf bonded to the surface's Cl at 2.77 Å; the search also met a lower product of a reaction, at -1.11 eV in r²SCAN+rVV10; its class is unchecked against measurements", "r²SCAN+rVV10": -0.7, "rev-vdW-DF2": -0.49, "RPBE-D3": -0.19, "HSE06-D3": -0.71, "ωB97M-V": -0.95}], "agreement": {"margin": 0.05, "all methods": {"on_each_member's_sign": {"agree": 4, "disagree": 0}, "on_each_pair's_order": {"agree": 1, "disagree": 4, "too_close_to_tell": 1}}, "rev-vdW-DF2 against r²SCAN+rVV10": {"on_each_member's_sign": {"agree": 4, "disagree": 0}, "on_each_pair's_order": {"agree": 3, "disagree": 2, "too_close_to_tell": 1}, "mean_difference": 0.135, "mean_absolute_difference_as_percent_of_the_mean_size": 19.6, "mean_absolute_difference_in_changes_between_members_as_percent_of_their_mean_size": 78.6}, "RPBE-D3 against r²SCAN+rVV10": {"on_each_member's_sign": {"agree": 4, "disagree": 0}, "on_each_pair's_order": {"agree": 1, "disagree": 4, "too_close_to_tell": 1}, "mean_difference": 0.275, "mean_absolute_difference_as_percent_of_the_mean_size": 39.9, "mean_absolute_difference_in_changes_between_members_as_percent_of_their_mean_size": 221.4}, "HSE06-D3 against r²SCAN+rVV10": {"on_each_member's_sign": {"agree": 4, "disagree": 0}, "on_each_pair's_order": {"agree": 5, "disagree": 0, "too_close_to_tell": 1}, "mean_difference": -0.015, "mean_absolute_difference_as_percent_of_the_mean_size": 2.9, "mean_absolute_difference_in_changes_between_members_as_percent_of_their_mean_size": 16.7}, "ωB97M-V against r²SCAN+rVV10": {"on_each_member's_sign": {"agree": 2, "disagree": 0}, "on_each_pair's_order": {"agree": 1, "disagree": 0}, "mean_difference": -0.24, "mean_absolute_difference_as_percent_of_the_mean_size": 31.0, "mean_absolute_difference_in_changes_between_members_as_percent_of_their_mean_size": 13.3}}}]}